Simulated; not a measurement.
{"material": "P6/mmm SrAg₅(0001) on P3₁21 GeO₂(10-10)", "family": "metals on semiconductors and insulators", "design": {"substrate": "GeO2 P3_121", "film": "SrAg5", "fit": 1}, "method": "One abrupt interface between two stoichiometric slabs in vacuum, at 0 K, with the film strained to the substrate. Indices are on the axes of each space group's standard setting. Each crystal was relaxed beforehand in r²SCAN+rVV10 in VASP. The learned potential PET-MAD ranked its faces and endings, and with D3 chose the arrangement, and but for magnetic metals and some other magnets set the film's thinning and inner displacements and each slab's far face, which DFT holds as they are. r²SCAN+rVV10 in our DFT code (PAW, 480 eV, dipole correction) relaxed up to 6 Å on each side of the interface, and the same atoms of each slab alone, for up to three pairs of endings. The values are those of the pair with the highest work of separation less the cost of its two cuts, which is the potential's less what the bare slabs gain in DFT. That pair's bare substrate is then looked up in a table, made once beforehand, of the slabs that this library's calculations relaxed for the same cut of that face. The lowest in the same cell and on the same k-mesh is taken, unless one on another mesh, or in a smaller cell that tiles this one, is clearly lower. Any with more paired anions is passed over. The table's slab is run as it stands, in this cell and on this k-mesh, and here it's 0.24 J/m² lower than the search's own. So the work of separation, the substrate's bare levels and the dipole are that slab's. The bare film is the search's own, and may not be its lowest. The field that carries the joined cell's band edges to the interface is still fitted with the search's own slab. Band edges are those of the unstrained bulk crystals in HSE06, plus any spin–orbit shift, lined up by the atoms' potentials in each slab's middle, and followed to the interface along any field there. The spin–orbit shifts of GeO₂ are from r²SCAN in VASP.", "check_against_measurements": {"summary": "The barriers were compared with published measurements on 249 pairs, whatever face was measured and with a pair's two barriers related by its measured gap, and were 0.45 eV off for electrons and 0.53 for holes (root mean square), with the largest misses on wide gaps. Their differences between two substrates under one metal beat predicting none, though for electrons only narrowly without the gaps of over 5 eV, but those between two metals on one substrate didn't: they were 0.44 eV off against 0.38, though 70% of those measured at 0.2 eV or more had the right sign. The works were compared with those of 62 pairs, mostly from liquid drops on ceramics or glass and then raised by 28% (the median by which the solid metals' calculated surface energies exceed their liquids' measured surface tensions), and were 0.76 J/m² too high on average, most of all on nitrides, SiC and diamond, and their differences were worse than predicting none (1.04 against 0.54 J/m²). The dipole is unchecked. Where two metals' barriers were calculated to differ by 0.65 eV or more, the measured difference was typically a third of that, so a ranking of metals is the calculation's, and may not hold in real contacts. The 25 electron barriers that were calculated at 0.6 eV or less, with 1.5 eV or more for holes, were 0.5 eV too low on average. About a fifth of the library was added after this comparison: most of its magnets, ordered alloys and semimetals, every crystal of over 24 atoms, and those with Pr, Nd or a noble gas. Eleven electron barriers with those metals, seven of them Cr's, were then 0.77 eV off, or 0.43 without Cr on BN, which was 2.2 eV too low. Three more were stopped unfinished.", "properties": {"electron barrier": {"bar": "missed, with an error in a change of substrate of 0.63 eV, against a bar of 0.40 and 1.31 for predicting no change", "least_change_taken_as_resolved": "0.65 eV"}, "hole barrier": {"bar": "missed, with an error in a change of substrate of 0.80 eV, against a bar of 0.40 and 1.71 for predicting no change", "least_change_taken_as_resolved": "0.8 eV"}}, "failed": {"a barrier's change between two metals on one substrate": "an error of 0.44 eV, against a bar of 0.40 and 0.38 for predicting no change", "work of separation": "an error in a change of 1.04 J/m², against a bar of 0.45 and 0.54 for predicting no change"}}, "known_limit": "Against measurements of liquid metals on crystals with a gap, this method's works of separation did worse than predicting no change. They are those of ideal, clean faces, and can be many times the measured ones, above all on diamond, SiC and nitrides.", "warnings": ["Nothing tests how far the two crystals would react in time, or whether this interface could be grown. Other faces, endings or oxygen contents can give very different values."], "caution": "Some of these results are doubtful; see the notes after them.", "substrate": {"formula": "GeO2", "space_group": "P3_121", "lattice_lengths_A": [4.927, 4.927, 5.651], "face": "(10-10)", "cells_in_the_ending": 1, "outer_planes_before_relaxing": "O, GeO at 0.5 Å, GeO at 1.2 Å, O at 1.6 Å", "on_the_relaxed_bare_face": "each element's outermost atom lies at a depth of 0.0 Å for O and 0.6 Å for Ge", "hse06_gap_eV": 5.43, "r2scan_rvv10_gap_without_spin_orbit_coupling_eV": 4.14, "spin_orbit_coupling_included": true, "bare_ionisation_energy_eV": 9.72, "bare_electron_affinity_eV": 4.28}, "film": {"formula": "SrAg5", "space_group": "P6/mmm", "lattice_lengths_A": [5.697, 5.697, 4.548], "face": "(0001)", "cells_in_the_ending": 1, "outer_planes_before_relaxing": "SrAg₂, Ag₃ at 2.3 Å", "on_the_relaxed_bare_face": "each element's outermost atom lies at a depth of 0.0 Å for Ag and 0.3 Å for Sr", "note": "The lattice lengths are the unstrained crystal's, and the bare levels the strained film's.", "bare_work_function_eV": 3.73}, "fit": "2 cells of SrAg₅(0001) on 2 of GeO₂(10-10), with [11-20] along [0001], in 55.7 Å² and 126 atoms; the film is strained by −0.1% and −0.8% in the plane and +0.5% along its normal", "values": {"electron_barrier_eV": 1.72, "hole_barrier_eV": 3.71, "work_of_separation_J_per_m2": 1.95, "shortest_distance_across_A": 2.3, "interface_dipole_eV": -2.27}, "standard_errors": {}, "definitions": {"electron_barrier_eV": "The substrate's conduction edge less the Fermi level.", "hole_barrier_eV": "The Fermi level less the substrate's valence edge.", "work_of_separation_J_per_m2": "The energy to part the interface into two relaxed slabs, with the film still strained.", "shortest_distance_across_A": "The shortest distance between an atom of the substrate and one of the film.", "interface_dipole_eV": "How far joining raises the film's levels against the substrate's, from where a common vacuum level puts them."}, "search": ["the learned potential PET-MAD, with D3's dispersion, relaxed 32 placings of 4 pairs of endings, and has a work of separation of 2.28 J/m² for this one, against its own bare slabs", "GeO₂ ends, before relaxing and in one cell of its face, in O, GeO at 0.5 Å, GeO at 1.2 Å, O at 1.6 Å", "SrAg₅ ends, before relaxing and in one cell of its face, in SrAg₂, Ag₃ at 2.3 Å"], "other_endings": ["with SrAg₅ ending in Ag₃, SrAg₂ at 2.3 Å, the search's own cells rank 0.84 J/m² behind in the same DFT, and that pair was taken no further", "with GeO₂ ending in O, Ge at 0.4 Å, O at 0.7 Å, O at 1.7 Å, the search's own cells rank 1.03 J/m² behind in the same DFT, and that pair was taken no further"], "bonding": "shortest distance across 2.30 Å (Ag–O, the film's atom first); contacts within 1.17 times their covalent radii and 0.7 Å of both atoms' shortest: Ag–O 5.4 per nm² at 2.30–2.39 Å, Sr–O 7.2 per nm² at 2.31–2.56 Å, Ag–Ge 3.6 per nm² at 2.51–2.57 Å", "structure": {"cell_A": [[0.0, 5.651, 0.0], [-9.855, 0.0, 0.0], [0.0, 0.0, 46.08]], "symbols": "O Ge O O O Ge Ge O O O Ge O O O Ge Ge O O O Ge O O O Ge Ge O O O Ge O O O Ge Ge O O O Ge O O O Ge Ge O O O Ge O O O Ge Ge O O O Ge O O O Ge Ge O O O Ge O O O Ge Ge O O O Ge O O O Ge Ge O O O Ge O O O Ge Ge O O Ag Ag Ag Sr Ag Ag Ag Ag Ag Sr Ag Ag Ag Ag Ag Sr Ag Ag Ag Ag Ag Sr Ag Ag Ag Ag Ag Sr Ag Ag Ag Ag Ag Sr Ag Ag", "substrate_atoms": 90, "positions_from_the_learned_potential_A": [[-1.49, 0.48, 6.61], [-5.71, 1.82, 7.51], [-0.94, 3.28, 6.57], [-4.06, 1.38, 7.86], [-3.21, 4.32, 7.99], [-1.56, 4.62, 7.5], [-4.01, 5.58, 8.88], [-0.71, 4.97, 9.03], [-1.47, 2.23, 9.05], [-3.31, 0.4, 10.38], [-2.27, 1.8, 10.53], [-3.22, 3.22, 10.88], [-1.17, 1.4, 11.83], [-0.56, 4.26, 12.19], [-3.83, 3.77, 12.42], [-1.36, 0.0, 12.88], [-3.02, 5.16, 13.11], [-3.63, 2.37, 13.46], [-0.74, 0.49, 14.43], [-4.66, 1.88, 14.78], [-0.74, 3.28, 15.13], [-3.63, 1.4, 16.1], [-3.02, 4.26, 16.45], [-1.36, 3.77, 16.69], [-3.83, 0.0, 17.14], [-0.56, 5.16, 17.38], [-1.17, 2.37, 17.73], [-3.2, 0.49, 18.7], [-2.2, 1.88, 19.05], [-3.2, 3.28, 19.4], [-1.17, 1.4, 20.37], [-0.56, 4.26, 20.72], [-3.83, 3.77, 20.95], [-1.35, 0.01, 21.41], [-3.0, 5.15, 21.66], [-3.64, 2.38, 22.02], [-0.71, 0.49, 22.96], [-4.63, 1.79, 23.32], [-0.78, 3.21, 23.82], [-3.61, 1.26, 24.63], [-2.91, 4.24, 25.4], [-1.18, 3.95, 25.33], [-3.82, 0.06, 25.91], [-0.45, 5.52, 25.76], [-0.79, 3.0, 26.76], [-6.41, 0.48, 6.61], [-0.78, 1.82, 7.51], [-5.86, 3.28, 6.57], [-8.99, 1.38, 7.86], [-8.13, 4.32, 7.99], [-6.49, 4.62, 7.5], [-8.94, 5.58, 8.88], [-5.63, 4.97, 9.03], [-6.39, 2.23, 9.05], [-8.24, 0.4, 10.38], [-7.2, 1.8, 10.53], [-8.15, 3.22, 10.88], [-6.1, 1.4, 11.83], [-5.49, 4.26, 12.19], [-8.75, 3.77, 12.42], [-6.29, 0.0, 12.88], [-7.95, 5.16, 13.11], [-8.56, 2.37, 13.46], [-5.66, 0.49, 14.43], [-9.59, 1.88, 14.78], [-5.66, 3.28, 15.13], [-8.56, 1.4, 16.1], [-7.95, 4.26, 16.45], [-6.29, 3.77, 16.69], [-8.75, 0.0, 17.14], [-5.49, 5.16, 17.38], [-6.1, 2.37, 17.73], [-8.13, 0.49, 18.7], [-7.13, 1.88, 19.05], [-8.13, 3.28, 19.4], [-6.1, 1.4, 20.37], [-5.49, 4.26, 20.72], [-8.75, 3.77, 20.95], [-6.3, 5.65, 21.39], [-7.95, 5.17, 21.63], [-8.6, 2.4, 22.02], [-5.65, 0.42, 22.95], [-9.57, 1.88, 23.35], [-5.65, 3.14, 23.75], [-8.41, 1.48, 24.59], [-7.96, 4.32, 24.89], [-6.39, 3.62, 25.24], [-8.47, 0.15, 25.75], [-5.48, 5.0, 25.99], [-6.38, 2.58, 26.63], [-3.23, 2.46, 39.51], [-0.77, 3.88, 39.5], [-3.23, 5.29, 39.5], [-5.69, 3.87, 37.36], [-2.4, 3.88, 37.24], [-4.04, 1.05, 37.24], [-3.22, 2.46, 34.97], [-0.76, 3.88, 34.97], [-3.23, 5.28, 34.97], [-5.69, 3.87, 32.79], [-2.39, 3.87, 32.71], [-4.07, 1.05, 32.69], [-3.25, 2.48, 30.46], [-0.75, 3.88, 30.41], [-3.21, 5.3, 30.46], [-5.66, 3.97, 28.32], [-2.49, 3.82, 28.19], [-3.92, 1.11, 28.19], [-8.16, 5.29, 39.51], [-5.69, 1.05, 39.5], [-8.16, 2.46, 39.5], [-0.76, 1.05, 37.36], [-7.33, 1.05, 37.24], [-8.97, 3.88, 37.24], [-8.15, 5.28, 34.97], [-5.69, 1.05, 34.97], [-8.15, 2.46, 34.97], [-0.76, 1.05, 32.72], [-7.35, 1.05, 32.66], [-8.95, 3.88, 32.67], [-8.15, 5.29, 30.35], [-5.72, 1.1, 30.35], [-8.17, 2.46, 30.35], [-0.83, 1.01, 27.92], [-7.49, 1.03, 27.96], [-8.89, 3.87, 28.06]], "relaxed_positions_A": [[-1.49, 0.48, 6.61], [-5.71, 1.82, 7.51], [-0.94, 3.28, 6.57], [-4.06, 1.38, 7.86], [-3.21, 4.32, 7.99], [-1.56, 4.62, 7.5], [-4.01, 5.58, 8.88], [-0.71, 4.97, 9.03], [-1.47, 2.23, 9.05], [-3.31, 0.4, 10.38], [-2.27, 1.8, 10.53], [-3.22, 3.22, 10.88], [-1.17, 1.4, 11.83], [-0.56, 4.26, 12.19], [-3.83, 3.77, 12.42], [-1.36, 0.0, 12.88], [-3.02, 5.16, 13.11], [-3.63, 2.37, 13.46], [-0.74, 0.49, 14.43], [-4.66, 1.88, 14.78], [-0.74, 3.28, 15.13], [-3.63, 1.4, 16.1], [-3.02, 4.26, 16.45], [-1.36, 3.77, 16.69], [-3.83, 0.0, 17.14], [-0.56, 5.16, 17.38], [-1.17, 2.37, 17.73], [-3.2, 0.49, 18.7], [-2.2, 1.88, 19.05], [-3.2, 3.28, 19.4], [-1.17, 1.4, 20.37], [-0.56, 4.26, 20.72], [-3.83, 3.77, 20.95], [-1.35, 0.01, 21.41], [-3.0, 5.15, 21.66], [-3.63, 2.37, 22.0], [-0.71, 0.5, 22.96], [-4.62, 1.79, 23.31], [-0.78, 3.22, 23.8], [-3.59, 1.26, 24.61], [-2.9, 4.26, 25.41], [-1.17, 3.96, 25.32], [-3.81, 0.09, 25.91], [-0.44, 5.52, 25.76], [-0.76, 2.99, 26.73], [-6.41, 0.48, 6.61], [-0.78, 1.82, 7.51], [-5.86, 3.28, 6.57], [-8.99, 1.38, 7.86], [-8.13, 4.32, 7.99], [-6.49, 4.62, 7.5], [-8.94, 5.58, 8.88], [-5.63, 4.97, 9.03], [-6.39, 2.23, 9.05], [-8.24, 0.4, 10.38], [-7.2, 1.8, 10.53], [-8.15, 3.22, 10.88], [-6.1, 1.4, 11.83], [-5.49, 4.26, 12.19], [-8.75, 3.77, 12.42], [-6.29, 0.0, 12.88], [-7.95, 5.16, 13.11], [-8.56, 2.37, 13.46], [-5.66, 0.49, 14.43], [-9.59, 1.88, 14.78], [-5.66, 3.28, 15.13], [-8.56, 1.4, 16.1], [-7.95, 4.26, 16.45], [-6.29, 3.77, 16.69], [-8.75, 0.0, 17.14], [-5.49, 5.16, 17.38], [-6.1, 2.37, 17.73], [-8.13, 0.49, 18.7], [-7.13, 1.88, 19.05], [-8.13, 3.28, 19.4], [-6.1, 1.4, 20.37], [-5.49, 4.26, 20.72], [-8.75, 3.77, 20.95], [-6.3, 5.65, 21.4], [-7.96, 5.17, 21.63], [-8.59, 2.39, 22.0], [-5.64, 0.42, 22.95], [-9.57, 1.89, 23.35], [-5.66, 3.14, 23.72], [-8.4, 1.5, 24.58], [-7.95, 4.35, 24.85], [-6.39, 3.63, 25.2], [-8.45, 0.16, 25.75], [-5.47, 4.99, 25.96], [-6.38, 2.58, 26.59], [-3.24, 2.45, 39.52], [-0.77, 3.87, 39.51], [-3.24, 5.28, 39.52], [-5.69, 3.86, 37.37], [-2.41, 3.87, 37.25], [-4.05, 1.04, 37.25], [-3.23, 2.45, 34.99], [-0.77, 3.87, 34.99], [-3.23, 5.27, 34.99], [-5.69, 3.87, 32.77], [-2.39, 3.85, 32.72], [-4.08, 1.05, 32.69], [-3.22, 2.47, 30.47], [-0.75, 3.89, 30.4], [-3.2, 5.28, 30.45], [-5.66, 3.95, 28.3], [-2.51, 3.76, 28.16], [-3.91, 1.12, 28.19], [-8.17, 5.28, 39.52], [-5.7, 1.04, 39.51], [-8.17, 2.45, 39.52], [-0.77, 1.04, 37.37], [-7.34, 1.04, 37.25], [-8.98, 3.87, 37.25], [-8.16, 5.27, 34.99], [-5.7, 1.04, 34.99], [-8.16, 2.45, 34.99], [-0.76, 1.03, 32.68], [-7.34, 1.04, 32.67], [-8.95, 3.87, 32.67], [-8.14, 5.29, 30.34], [-5.72, 1.07, 30.35], [-8.16, 2.44, 30.35], [-0.81, 1.01, 27.92], [-7.42, 1.03, 27.94], [-8.89, 3.84, 28.07]], "largest_force_eV_per_A": 0.07}, "notes_on_the_results": {"warnings": ["Alone, the slab of GeO₂ has rearranged, moving an atom of O by 2.2 Å. Its bare levels are that slab's, and the work is measured against it.", "The method joins the film to the table's slab again only where under 0.5 J/m² of work is left, so this joined cell is the search's own, and may not be the lowest. A lower one would have a higher work, and could have another line-up and dipole.", "The comparison with measurements had each search's own bare slabs and joined cell, so it doesn't test a work that is found this way."]}, "run_times": ["structure search with the learned potential PET-MAD and D3 (126 atoms): 740 s on 16 vCPUs (AMD EPYC).", "r²SCAN+rVV10 potentials and edges of a bulk crystal in our DFT code (9 atoms): 4 s on 16 vCPUs (AMD EPYC).", "HSE06 band edges of a bulk crystal in our DFT code (9 atoms): 9 s on 16 vCPUs (AMD EPYC).", "r²SCAN+rVV10 relaxation of a slab in our DFT code, 7 runs (36 to 126 atoms): 31 to 1,604 s each on 16 vCPUs (AMD EPYC, Intel Xeon).", "r²SCAN+rVV10 single point of a slab in our DFT code, 7 runs (36 to 126 atoms): 42 to 284 s each on 16 vCPUs (AMD EPYC, Intel Xeon).", "r²SCAN+rVV10 single point of the table's slab in our DFT code (90 atoms): 89 s on 16 vCPUs (Intel Xeon).", "HSE06 band edges of GeO₂, at listed points and over the zone, in our DFT code (9 atoms): 12 s on 16 vCPUs (Intel Xeon)."]}